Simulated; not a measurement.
{"property": "energy of slip along a plane", "host": "GaAs", "host_structure": "zinc-blende", "slip": "slip by 1/2[1 -1 0] on (1 1 1), in the shuffle set", "condition": "+3% of normal strain", "series": ["The slip by 1/2[1 -1 0] on (1 1 1), in the shuffle set in zinc-blende GaAs, by normal strain"], "definition": "It's the generalised stacking-fault energy: the excess over the perfect crystal, for each unit of area, as the crystal above a plane slips on that below. Its highest value is the unstable fault energy, and isn't a dislocation's Peierls barrier. On the straight path the atoms and the cell relax only along the normal. Its second half mirrors its first. On the free path they also relax sideways, at right angles to the vector. No atom relaxes along the vector, and the plane keeps its smallest cell, so a lower route may exist. The strain lies along the normal, with the plane's lattice held. Every functional's energy is at r²SCAN's constant normal stress, and counts the work done against that, which is most of the strain's effect, so their agreement on it says little.", "method": "r²SCAN, with plane waves and PAW, in a leaning periodic cell of 14 atoms with no vacuum, and one slip plane in its 24 Å. The learned potential PET-MAD mapped 165 shifts, up to 1.4 Å to either side of the straight path, in the unstrained neutral crystal. Its lowest route gave the free path's starts. The plane waves faded out smoothly about a cutoff of 390 eV, with Gaussian smearing of 0.05 eV, and energies are taken to zero width. It was relaxed on 7×7×1 k-points, and its energy is on 12×12×1. The DFT code's search for lower electronic states ran on each final structure, and included magnetic ones. HSE06, PBEsol and LDA repeated the highest points as single points on r²SCAN's structures, at 300, 300 and 300 eV. The structures were scaled by 0.999 for PBEsol and 0.989 for LDA, which brings the pure host to that functional's own volume. HSE06 took the coarser mesh, and its energies add r²SCAN's change from that to the finer one. There is no spin–orbit coupling, and no vibration or temperature. Neighbours are listed out to 2.99 Å, or to 1.22 times the nearest one's distance if that is more.", "known_errors": "The energy of slip hasn't been checked against measurements. Cells half as long again moved six curves' tops by 0.3% on average. A search on a wider grid, with about four times the points, found no lower unbroken path for any of 20 curves drawn at random. The effect of strain or of carriers hasn't been checked against measurements.", "doubts": ["Some of these results are doubtful; see the notes after them."], "geometry_r2SCAN": {"vector_in_the_printed_cells_ang": [2.004, -3.471, 0.0], "its_length_ang": 4.008, "gap_between_the_atomic_planes_ang": 2.506}, "straight_path": {"highest_energy_mJ_per_m2": {"r2SCAN": 1304, "HSE06": 1313, "PBEsol": 1124, "LDA": 1179}, "agreement": "The methods agree on the sign. They span 189, or 15% of their mean size.", "its_share_of_the_vector": 0.5, "steepest_slope_r2SCAN_GPa": 10.79, "curve_r2SCAN": {"share_of_the_vector": [0.071, 0.143, 0.214, 0.286, 0.357, 0.429, 0.5], "energy_mJ_per_m2": [40.3, 161, 361, 630, 935, 1198, 1304], "restoring_stress_GPa": [2.82, 5.63, 8.29, 10.33, 10.53, 7.04, 0.0], "expansion_along_the_normal_ang": [0.01, 0.01, 0.02, 0.03, 0.08, 0.14, 0.18], "gap_on_the_mesh_eV": [1.07, 0.96, 0.82, 0.64, 0.39, 0.09, 0.0], "shortest_distance_across_the_plane_ang": ["Ga–As 2.52", "Ga–As 2.54", "Ga–As 2.59", "Ga–As 2.67", "Ga–As 2.80", "Ga–As 2.99", "Ga–As 3.19"]}, "at_the_highest_point_r2SCAN": {"on_the_coarser_mesh_mJ_per_m2": 1330, "nearest_inequivalent_atoms": [{"element": "Ga", "height_ang": -4.68, "neighbours_ang": "3 As at 2.469, 1 As at 2.538", "bader_charge_e": 0.73}, {"element": "As", "height_ang": -2.14, "neighbours_ang": "3 Ga at 2.483, 1 Ga at 2.538", "bader_charge_e": -0.69}, {"element": "Ga", "height_ang": -1.24, "neighbours_ang": "3 As at 2.483", "bader_charge_e": 0.75}, {"element": "As", "height_ang": 1.24, "neighbours_ang": "3 Ga at 2.501", "bader_charge_e": -0.78}, {"element": "Ga", "height_ang": 2.19, "neighbours_ang": "3 As at 2.501, 1 As at 2.529", "bader_charge_e": 0.72}, {"element": "As", "height_ang": 4.72, "neighbours_ang": "3 Ga at 2.467, 1 Ga at 2.529", "bader_charge_e": -0.74}], "cell_ang": [[4.008, 0.0, 0.0], [2.004, 3.471, 0.0], [-1.002, -0.578, 23.771]], "atoms_ang": ["As 0.000 0.000 1.165", "Ga 2.004 1.157 2.022", "As 2.004 1.157 4.543", "Ga 4.008 2.314 5.405", "As 4.008 2.314 7.943", "Ga 0.000 0.000 8.843", "As 3.006 1.735 11.322", "Ga 5.010 2.892 12.271", "As 5.010 2.892 14.800", "Ga 1.002 0.578 15.656", "As 1.002 0.578 18.180", "Ga 3.006 1.735 19.038", "As 3.006 1.735 21.557", "Ga 5.010 2.892 22.415"]}}, "free_path": {"highest_energy_mJ_per_m2": {"r2SCAN": 1240, "HSE06": 1252, "PBEsol": 1061, "LDA": 1110}, "agreement": "The methods agree on the sign. They span 191, or 16% of their mean size.", "its_share_of_the_vector": 0.5, "curve_r2SCAN": {"share_of_the_vector": [0.071, 0.143, 0.214, 0.286, 0.357, 0.429, 0.5, 0.571, 0.643, 0.714, 0.786, 0.857, 0.929], "energy_mJ_per_m2": [40.2, 161, 358, 619, 908, 1148, 1240, 1148, 908, 619, 358, 161, 40.2], "restoring_stress_GPa": [2.82, 5.58, 8.12, 9.94, 9.82, 6.26, 0.0, -6.26, -9.82, -9.94, -8.12, -5.58, -2.82], "expansion_along_the_normal_ang": [0.01, 0.01, 0.01, 0.02, 0.04, 0.08, 0.09, 0.08, 0.04, 0.02, 0.01, 0.01, 0.01], "move_to_the_side_ang": [0.0, -0.05, -0.1, -0.18, -0.29, -0.42, -0.47, -0.42, -0.29, -0.18, -0.1, -0.05, 0.0], "gap_on_the_mesh_eV": [1.07, 0.96, 0.83, 0.66, 0.4, 0.09, 0.02, 0.09, 0.4, 0.66, 0.83, 0.96, 1.07], "shortest_distance_across_the_plane_ang": ["Ga–As 2.52", "Ga–As 2.54", "Ga–As 2.59", "Ga–As 2.66", "Ga–As 2.79", "Ga–As 2.96", "Ga–As 3.14", "Ga–As 2.96", "Ga–As 2.79", "Ga–As 2.66", "Ga–As 2.59", "Ga–As 2.54", "Ga–As 2.52"]}, "at_the_highest_point_r2SCAN": {"on_the_coarser_mesh_mJ_per_m2": 1266, "nearest_inequivalent_atoms": [{"element": "Ga", "height_ang": -4.63, "neighbours_ang": "2 As at 2.468, 1 As at 2.473, 1 As at 2.533", "bader_charge_e": 0.73}, {"element": "As", "height_ang": -2.1, "neighbours_ang": "1 Ga at 2.445, 2 Ga at 2.501, 1 Ga at 2.533", "bader_charge_e": -0.69}, {"element": "Ga", "height_ang": -1.2, "neighbours_ang": "1 As at 2.445, 2 As at 2.501", "bader_charge_e": 0.76}, {"element": "As", "height_ang": 1.2, "neighbours_ang": "1 Ga at 2.471, 2 Ga at 2.523", "bader_charge_e": -0.79}, {"element": "Ga", "height_ang": 2.16, "neighbours_ang": "1 As at 2.471, 3 As at 2.523", "bader_charge_e": 0.73}, {"element": "As", "height_ang": 4.68, "neighbours_ang": "3 Ga at 2.468, 1 Ga at 2.523", "bader_charge_e": -0.75}], "cell_ang": [[4.008, 0.0, 0.0], [2.004, 3.471, 0.0], [-1.41, -0.814, 23.683]], "atoms_ang": ["As 0.115 0.067 1.212", "Ga 2.119 1.224 2.070", "As 2.130 1.230 4.589", "Ga 4.137 2.388 5.453", "As 3.986 2.301 7.979", "Ga -0.056 -0.032 8.877", "As 2.707 1.563 11.280", "Ga 4.679 2.701 12.241", "As 4.716 2.723 14.763", "Ga 0.707 0.408 15.620", "As 0.711 0.410 18.141", "Ga 2.714 1.567 19.000", "As 2.715 1.568 21.518", "Ga 4.719 2.725 22.377"]}}, "perfect_crystal_r2SCAN": {"space_group": "F-43m (216)", "unstrained_cell_to_which_the_indices_refer": {"a_ang": 5.668, "b_ang": 5.668, "c_ang": 5.668, "alpha": 90.0, "beta": 90.0, "gamma": 90.0}, "bulk_modulus_at_fixed_shape_and_sites_GPa": 72, "unstrained_gap_eV": 0.96, "stress_xx_yy_zz_GPa_tension_positive": [0.8, 0.8, 4.2], "atoms": [{"element": "As", "neighbours_ang": "3 Ga at 2.470, 1 Ga at 2.506", "bader_charge_e": -0.76}, {"element": "Ga", "neighbours_ang": "3 As at 2.470, 1 As at 2.506", "bader_charge_e": 0.76}]}, "notes_on_the_results": {"doubts": ["In HSE06 the DFT code warned of gap_may_close. That is a numerical caution on a cell with little or no gap, and not a finding."]}, "run_times": ["r²SCAN relaxation of the perfect crystal, in the DFT code (2 atoms): 9 s on 8 vCPUs (AMD EPYC).", "a search of paths of slip on the learned potential PET-MAD (8 atoms): 28 s on 16 vCPUs (AMD EPYC).", "r²SCAN single points of the perfect crystal, in the DFT code (14 atoms): 34 s on 8 vCPUs (AMD EPYC).", "r²SCAN relaxations and single points along a slip, in the DFT code, 3 runs (14 atoms): 43 to 628 s each on 16 vCPUs (AMD EPYC).", "HSE06 single points on r²SCAN's structures, in the DFT code (14 atoms): 129 s on 16 vCPUs (AMD EPYC).", "PBEsol search for the perfect crystal's volume, in the DFT code (2 atoms): 3 s on 8 vCPUs (AMD EPYC).", "PBEsol single points on r²SCAN's structures, in the DFT code (14 atoms): 38 s on 16 vCPUs (AMD EPYC).", "LDA search for the perfect crystal's volume, in the DFT code (2 atoms): 4 s on 8 vCPUs (AMD EPYC).", "LDA single points on r²SCAN's structures, in the DFT code (14 atoms): 35 s on 16 vCPUs (AMD EPYC)."]}